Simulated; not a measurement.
{"formula": "BaTeF", "space_group": "C2/m", "property": "orbital make-up of the electronic states", "method": {"name": "r²SCAN+rVV10, with Löwdin's projections of the states", "program": "our DFT code", "known_error": "In our tests on 61 crystals, our DFT code and VASP agreed within 0.05 eV on a centre and 1 point on a share nine times in ten, but another choice of orbitals often changes a share by 10 to 60% of itself, and typically moves a centre by 0.1 eV, or by 0.3 for an early metal's d and 0.7 for a metal's p."}, "notes": ["Our DFT code projects the states on free atoms' orbitals, made orthogonal by Löwdin's method, and our own script averages over energy, so counts and shares are approximate.", "A shell's centre is the mean energy of the middle 80% of its filled states, over all its element's atoms, and its marks are the means around their 10% and 90% points. Its count includes its share of the bonds, so a formally empty shell has one too.", "What a shell has below the lowest energy that is counted, as in the 2s bands of N, O and F, is left out, so its count can be short.", "Energies are from the valence-band top, and states are counted down to −12 eV, or −17 for Ba 5p and Te 5s. A shell may have gaps between its marks, so its centre is a mean and needn't be a level. Weight in a distant band can pull a mark far out, and the centre too.", "The shares of the highest filled and the lowest empty state are means over any states that are degenerate with them. Those within 0.3 eV can differ, since a flatter band nearby can outweigh that state.", "The rest of the states lies in shells that aren't named, such as most elements' outer s, or in no orbital, as between the atoms. Most metals' empty p shells aren't projected on, so their neighbours' counts and shares take in part of that weight.", "The empty d shell of Ba is projected on for the shares, and not for the counts.", "The d shell of Ba is wide enough to take in part of the neighbours' states, so its weight in the filled states can be too high.", "These states are calculated without spin–orbit coupling, which would split Ba 5p and Te 5p.", "The remaining notes are on the crystal's structure and ground state.", "The gap in r²SCAN+rVV10 is typically 20 to 30% too narrow, by our tests."], "values": {"filled_shells": {"Ba 5p": {"electrons_per_atom": 6.0, "centre_eV": -12.51, "lower_mark_eV": -12.8, "upper_mark_eV": -11.7}, "Te 5s": {"electrons_per_atom": 1.8, "centre_eV": -10.17, "lower_mark_eV": -12.0, "upper_mark_eV": -8.5}, "Te 5p": {"electrons_per_atom": 4.7, "centre_eV": -1.59, "lower_mark_eV": -3.4, "upper_mark_eV": -0.2}, "F 2p": {"electrons_per_atom": 5.7, "centre_eV": -4.8, "lower_mark_eV": -5.1, "upper_mark_eV": -4.5}}, "shares_within_0.3_eV_of_the_valence_band_top_percent": {"Te 5p": 84, "Ba 5d": 10, "F 2p": 2, "the rest": 4}, "shares_within_0.3_eV_of_the_conduction_band_bottom_percent": {"Te 5p": 65, "Ba 5d": 19, "Te 5s": 7, "F 2p": 2, "the rest": 7}, "shares_of_the_highest_filled_state_percent": {"Te 5p": 86, "Ba 5d": 10, "F 2p": 2, "the rest": 2}, "shares_of_the_lowest_empty_state_percent": {"Te 5p": 61, "Ba 5d": 22, "Te 5s": 8, "F 2p": 2, "the rest": 8}}, "structure": {"cell": {"a": 6.552, "b": 6.622, "c": 7.82, "beta": 102.62}, "sites": [["Ba", "4i", 0.2177, 0, 0.8233], ["Te", "4i", 0.332, 0, 0.3616], ["F", "4g", 0, 0.2354, 0]], "relaxed_in": "r²SCAN+rVV10", "starting_structure": "a guess, made by putting other elements into another crystal's structure, and relaxing or resizing it with learned potentials"}, "ground_state": {"method": "r²SCAN+rVV10", "program": "our DFT code", "energy_above_hull_meV_per_atom": 30, "magnetic_order": "none"}, "notes_on_the_results": {"notes": ["The highest energy at which Ba 5p holds most of the states is −12.31 eV, and the next band begins 0.85 eV above that."]}, "run_times": {"this_property": ["Our DFT code, r²SCAN+rVV10 single point with density of states, 2 runs (6 atoms, 144 k-points, 1,152-point k-mesh for the density of states): 16 to 19 s each on 16 vCPUs (AMD EPYC).", "Of these, the runs added for the analysis of the shells (methods run: r²SCAN+rVV10) used 4.3 vCPU-minutes.", "Of these, the runs added for the analysis of the band edges (methods run: r²SCAN+rVV10) used 5.1 vCPU-minutes.", "A calculation may also rest on runs that weren't added for it."]}}